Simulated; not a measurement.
{"property": "nucleation of a metal on a surface: a small cluster, flat against heaped", "metal": "Sb", "atoms": 3, "substrate": "bare θ-TaN(0001), ending in Ta", "series": ["Sb clusters on bare θ-TaN(0001), ending in Ta, by the number of atoms", "Clusters of 3 atoms on bare θ-TaN(0001), ending in Ta, by the metal", "Clusters of 3 Sb atoms, by the substrate"], "slab": "The slab was cut from the bulk crystal, with 7 atomic layers, and Ta outermost on both sides. The lowest 3 are held at the bulk's places. Its cell has 84 atoms. θ-TaN has the structure of WC, and isn't the usual hexagonal phase, ε. Barrier films are mostly cubic or amorphous.", "method": "Plane-wave PAW DFT, with a dipole correction, a 3×3 k-mesh and 0.15 eV of Gaussian smearing, from which the energies are extrapolated to none. PBEsol (cutoff 510 eV) chose the structures. r²SCAN+rVV10 (510 eV) and RPBE (510 eV) relaxed those again wherever they give a value, with no wider search. All are on r²SCAN+rVV10's lattice. In the DFT code each final energy had a search for lower electronic states with collinear spins, which doesn't try every magnetic order. There is no spin–orbit, zero-point or thermal term, and no vibrations were calculated. The free atom is in each method's lowest state, which needn't be the real atom's.", "search": "The learned potentials PET-MAD-S v1.6.0 and PET-OMat-S v1.0.0 (with D3) and a third one relaxed 370 random, grown and altered starts, and any that split or came within 4.3 Å of its periodic image was dropped. PBEsol at 450 eV on a 2×2 k-mesh shifted off Γ began to relax 11 of their low structures, and went on with 5, of which 1 had the full settings. A potential also chose some of the relaxations' steps, but every structure here ends on DFT's own forces (at most 0.06 eV/Å, or 0.08 in the other relaxed methods).", "definitions": "A cluster is heaped if an atom sits on top of others, or stands over 1.2 Å above one and clearly further from the slab, so an upright one counts. Any other is called flat, and can be tilted, puckered or even three-dimensional. Either may be a saddle. One under which a bond of the slab has parted counts apart, as reacted. Reactions, alloying and defects weren't searched for. But for their difference, the energies are of the lower of flat and heaped, and a positive binding is a gain.", "known_errors": "This method missed our own marks against measurements. In r²SCAN+rVV10, dimers' binding on metals had a median error of 47% (0.09 eV; always guessing the measured median gives 34%), too strong in 6 of 14, with the right sign in 10 of 11 changes over 0.1 eV. Lone atoms' binding, nearly all on metals, had a median error of 26% (0.53 eV; always guessing the measured median gives 15%), too strong in 21 of 26, with the right sign in 48 of 62 changes over 0.1 eV. Whether the flat cluster of six is the lower gave the observed wetting in 50 of 59 pairs, and wrongly said 'wets' in 9 and 'does not wet' in 0, while guessing that metals alone are wetted gets 50. No nitride, silica or passivated face was among these. A search of twice the effort from another seed, on 25 random pairs of this sort, ended over 0.1 eV lower for 8 of 129 structures and as much higher for 1 (by at most 1.2 eV, or 11% of that one's binding against free atoms). It found 6 forms that the first hadn't, and missed 3. With a denser mesh (and a metal one layer thicker) or a wider sheet, the binding per atom of 12 clusters of four against free atoms moved by at most 0.09 eV (2%). Heaped less flat moved by at most 0.11 eV (10% of its mean size), but for one case whose new search missed the lowest heap, by 2.0 eV.", "doubts": ["Some of these results are doubtful; see the notes after them."], "energies_eV": {"binding per atom, against lone adatoms": {"PBEsol": -0.11, "r²SCAN+rVV10": -0.1, "RPBE": -0.15}, "binding of the last atom, against a lone adatom": {"PBEsol": 0.03}, "binding per atom, against free atoms": {"PBEsol": 5.19, "r²SCAN+rVV10": 5.0, "RPBE": 4.24}}, "agreement_on_the_sign": {"binding per atom, against lone adatoms": "all 3 methods agree"}, "forms_not_found": {"heaped": "Of the heaped structures that PBEsol followed, 1 became flat and 1 fell apart."}, "structures_in_PBEsol": {"surface_cell_ang": [[10.15, 0.0], [-5.07, 8.79]], "flat": {"shape": "planar", "raised_atoms": 0, "distances_between_neighbours_ang": [3.36, 3.36], "each_atom's_nearest_in_the_slab_ang": ["Ta 2.79, Ta 2.82, Ta 2.90", "Ta 2.80, Ta 2.88, Ta 2.89", "Ta 2.79, Ta 2.82, Ta 2.90"], "heights_over_the_clean_slab's_highest_atom_but_H_ang": [2.25, 2.31, 2.25], "largest_move_of_a_slab_atom_but_H_ang": 0.05, "bader_charge_e": -1.25, "atoms'_Hirshfeld_moments_muB": [0.0, 0.0, 0.0], "moment_of_the_cell_muB": 0.0, "work_function_eV": 4.91, "binding_within_the_cluster_lifted_off_and_frozen_eV": 2.69, "binding_of_that_frozen_cluster_to_the_slab_eV": 12.87, "distance_to_its_periodic_image_ang": 6.0, "atoms_from_its_middle_ang": ["Sb 2.12 1.94 -0.02", "Sb 0.62 -1.07 0.04", "Sb -2.74 -0.86 -0.02"], "nearest_slab_atoms_ang": ["Ta 1.37 0.48 -2.28", "Ta -1.09 -0.94 -2.28", "Ta 1.41 -2.43 -2.28", "Ta -3.69 0.57 -2.25", "Ta 1.36 3.48 -2.25", "Ta -3.70 -2.44 -2.25", "Ta 3.96 1.99 -2.25"]}}, "lone_adatom": {"binding_against_the_free_atom_eV": {"PBEsol": 5.3, "r²SCAN+rVV10": 5.1, "RPBE": 4.39}, "in_PBEsol": {"each_atom's_nearest_in_the_slab_ang": ["Ta 2.81, Ta 2.81, Ta 2.81"], "heights_over_the_clean_slab's_highest_atom_but_H_ang": [2.21], "largest_move_of_a_slab_atom_but_H_ang": 0.05, "bader_charge_e": -0.52, "atoms'_Hirshfeld_moments_muB": [0.0], "moment_of_the_cell_muB": 0.0, "work_function_eV": 5.08}}, "free_atom's_unpaired_electrons": {"PBEsol": 3.0, "r²SCAN+rVV10": 3.0, "RPBE": 3.0}, "clean_slab_in_PBEsol": {"work_function_eV": 5.13}, "other_runs": "Those of the lone adatom, the clean slab and the other references are in this pair's record of two atoms, and each smaller cluster's in its own.", "notes_on_the_results": {"doubts": ["The program questioned the state or energy of the heaped cluster of 2 in r²SCAN+rVV10 (unconfirmed_state), the flat cluster in r²SCAN+rVV10 (unconfirmed_state) and the clean slab in r²SCAN+rVV10 (lower_energy_magnetic_state, unconfirmed_state).", "The clean slab is magnetic in r²SCAN+rVV10, which may be an artefact, and the energies there include whatever of that magnetism the metal quenches."]}, "run_times": ["relaxations with a learned potential, and not DFT, 3 runs (87 atoms): 1 to 20 s each on one shared H100.", "search for a cluster's structures on the learned potential PET-MAD-S v1.6.0 (87 atoms): 525 s on 8 vCPUs (Intel Xeon).", "search for a cluster's structures on the learned potential PET-OMat-S v1.0.0 (87 atoms): 286 s on 8 vCPUs (Intel Xeon).", "PBEsol points of a first look at a cluster, in the DFT code, 5 runs (87 atoms): 97 to 222 s each on 8 vCPUs (AMD EPYC 9755, Intel Xeon).", "PBEsol points of a first look at a cluster (first steps chosen on PET-MAD-S v1.6.0, corrected to them), in the DFT code, 2 runs (87 atoms): 92 to 325 s each on 8 vCPUs (AMD EPYC, Intel Xeon).", "PBEsol points of a first look at a cluster (first steps chosen on PET-OMat-S v1.0.0, corrected to them), in the DFT code, 4 runs (87 atoms): 107 to 304 s each on 8 vCPUs (AMD EPYC 9755, Intel Xeon).", "PBEsol points that relax a cluster (first steps chosen on PET-MAD-S v1.6.0, corrected to them), in the DFT code, 2 runs (87 atoms): 86 to 241 s each on 8 vCPUs (AMD EPYC, AMD EPYC 9755).", "PBEsol points that relax a cluster, in the DFT code (87 atoms): 202 s on 8 vCPUs (AMD EPYC 9755).", "PBEsol points that relax a cluster (first steps chosen on PET-OMat-S v1.0.0, corrected to them), in the DFT code (87 atoms): 713 s on 8 vCPUs (Intel Xeon).", "PBEsol points that relax a cluster, with the search for lower states (first steps chosen on PET-OMat-S v1.0.0, corrected to them), in the DFT code (87 atoms): 735 s on 16 vCPUs (Intel Xeon 6975P-C).", "r²SCAN+rVV10 points that relax a cluster, with the search for lower states (first steps chosen on PET-OMat-S v1.0.0, corrected to them), in the DFT code (87 atoms): 5,016 s on 16 vCPUs (Intel Xeon).", "RPBE points that relax a cluster, with the search for lower states (first steps chosen on PET-OMat-S v1.0.0, corrected to them), in the DFT code (87 atoms): 672 s on 16 vCPUs (AMD EPYC).", "PBEsol single points of a cluster lifted off its slab, with the search for lower states, in the DFT code (3 atoms): 30 s on 8 vCPUs (AMD EPYC 9755)."]}